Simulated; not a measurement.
{"reaction": "Rh(Me-amd)(CO)2 + F → Rh(CH3NC(CH3)NCH2)(CO)2 + HF", "what": "Abstraction in the gas: F takes H from C.", "abbreviations": {"Me-amd": "N,N'-dimethylacetamidinate, C4H9N2"}, "about": "One reaction of two uncharged molecules in the gas. The first is a precursor for atomic layer or chemical vapour deposition, a fragment of one or the product of its earlier exchanges, and the other a co-reactant, etchant, by-product or radical that it may meet. Such reactions run where doses overlap, and are only analogues of those on a surface. The reaction was listed by rule, so the same pair may react faster in another way, and its molecules may never have been made. Each is taken as a monomer, though some, such as BH3 and many of Al's, dimerise. Formulas show which atoms are joined, and no multiple bonds.", "method": {"program": "PySCF 2.15.1, in Gaussian basis sets with density fitting. Elements beyond Kr have scalar-relativistic core potentials, and lighter ones no relativity.", "search": "The learned potential OrbMol-v2 searched each molecule's shapes, conformers and spins. It sought the path from random guesses with the bonds half made, and by drawing the free molecules together, and followed each saddle down on both sides. Isomers of one complex are taken to interconvert freely.", "structures": "The lowest few forms of each molecule and the lowest path's saddles were relaxed in ωB97X-D3(BJ), in def2-TZVP with def2-SVP on C and H. So were that path's intermediates, and the reactants' complex and the deepest one where the potential binds them by over 34 kJ/mol, in one whole spin. That functional also gave the harmonic vibrations (by finite differences), the dipoles, the Mayer bond orders and the Hirshfeld charges, whose free atoms are spherical, spin-restricted Hartree–Fock ones.", "energies": "Single points on those structures in def2-TZVPD, with no counterpoise correction. ωB97M-V is the main method, and each molecule has the spin that is lowest in it. Open shells are unrestricted, and so is a singlet saddle, pair's complex or molecule with a partly filled d shell, where ωB97X-D3(BJ) finds that lower. Those states were tested for stability only in that functional, from which the others start. The d⁰ molecules of Cr, Ru and Os were tested too, unless a doubt says otherwise, but are taken as open shells only where all four functionals prefer that by 8 kJ/mol or more, since exact exchange favours it. Other singlet molecules are restricted and untested. r²SCAN has no exact exchange, and usually puts barriers too low. Spin–orbit coupling is left out, but for the levels of free O, OH and halogen atoms, which are from separate first-order PBE0 runs in our DFT code.", "thermal_terms": "Ideal gases at 1 bar, of rigid rotors with unscaled harmonic vibrations, each in one conformer. The entropy of modes under about 100 cm⁻¹ is damped by Grimme's formula. All the methods share these terms.", "rates": "Transition-state theory from the free reactants over each saddle, with Eckart's tunnelling. That is in series with their meeting, as hard spheres 5 Å across, and with the products' parting, by detailed balance with such a meeting (or for a single product, with its falling apart at kT/h). They're forward rates, in the limit of high pressure, with any complex in a steady state. An error of 10 kJ/mol changes one eightfold at 300 °C. The shared entropies' error can be tenfold too, and isn't in the spread."}, "known_errors": ["Against measurements on small molecules, ωB97M-V missed three of our five marks. Its reaction enthalpies are off by 7 kJ/mol on average (8%) in 27 cases with no transition metal, which passed, and by 20 (24%) in 14 with one, which missed. Its 16 rates of abstraction are off threefold on average, which passed. Its 12 other rates are off twentyfold, and their changes between like cases by 106%, which missed. The worst are its only two of transition metals: Ti(NMe2)4 with NH3 is ten million times too slow, for no known reason, and Fe(CO)4 with H2, which changes spin, 20,000 times too fast. Its 20 activation energies are off by 7 kJ/mol (42%), which missed. In that order CCSD(T), which lacks that Ti case, is off by 6%, 16%, elevenfold, eightfold and 21%. Four more cases have no calculated rate. Nearly all the rates are of silanes and germanes, and none is of Mo, W, Ru, Rh or Ir, nor of an exchange between centres, a silylation, an addition to an oxo or a transfer of O.", "In 47 random cases with a rate, most of them small, a separate search from other random starts gave one over ten times higher in 1 (2%), by 300,000 times, and over ten times lower in 2.", "DFT refines only the potential's lowest saddle for a stage, unless that fails. "], "molecules": {"Rh(Me-amd)(CO)2": {"spin": "singlet", "reacting_bonds": ["C–H 1.10 Å, order 0.96"], "charges_e": ["Rh +0.22", "C -0.07"], "dipole_D": 3.68, "symmetry_number": 1}, "F": {"spin": "doublet", "dipole_D": 0.0, "symmetry_number": 1}, "Rh(CH3NC(CH3)NCH2)(CO)2": {"spin": "doublet", "charges_e": ["Rh +0.19"], "dipole_D": 3.38, "symmetry_number": 1}, "HF": {"spin": "singlet", "reacting_bonds": ["F–H 0.93 Å, order 0.97"], "charges_e": ["F -0.22"], "dipole_D": 1.9, "symmetry_number": 1}}, "reaction_enthalpy_at_298_K_kJ_mol": {"ωB97M-V": -203.6, "PW6B95-D3(BJ)": -209.1, "PBE0-D3(BJ)": -205.3, "r²SCAN-D4": -216.3, "range": "12.7 kJ/mol, 6% of their mean size", "signs": "agree"}, "of_which_zero_point_kJ_mol": -8.1, "reaction_entropy_at_298_K_J_mol_K": 8.7, "ωB97M-V_reaction_free_energy_at_1_bar_kJ_mol": {"100 °C": -207.2, "200 °C": -208.6, "300 °C": -210.2, "400 °C": -211.8}, "paths": [{"whole_spin": "doublet", "tries": 208, "path": "The lowest found. A lower one may exist.", "stages": [{"saddle_between": "the reactants' complex and the products' complex, by descents in DFT", "imaginary_mode_cm-1": "1141i", "enthalpy_over_the_free_reactants_at_298_K_kJ_mol": {"ωB97M-V": -121.6, "PW6B95-D3(BJ)": -132.8, "PBE0-D3(BJ)": -130.0, "r²SCAN-D4": -168.0, "range": "46.4 kJ/mol, 34% of their mean size", "signs": "agree"}, "of_which_zero_point_kJ_mol": -8.2, "entropy_at_298_K_J_mol_K": -132.7, "parting": ["C–H 1.22 Å, order 0.70"], "forming": ["F–H 1.41 Å, order 0.26"], "other_bonds_between_the_two": ["Rh–F 2.44 Å, order 0.27"], "charge_on_the_first_reactants_atoms_e": 0.39, "spin_on_them": 0.86, "structure_Å": "Rh 0.00 0.00 0.00; C 2.12 -0.06 2.29; H 3.04 -0.33 1.75; H 2.31 0.29 3.31; H 1.38 -1.04 2.30; N 1.27 0.74 1.51; C 0.22 1.41 2.11; C 0.29 1.98 3.49; H 1.29 2.38 3.69; H 0.09 1.19 4.22; H -0.45 2.78 3.64; N -0.80 1.39 1.31; C -2.10 1.96 1.56; H -2.81 1.16 1.85; H -2.09 2.72 2.36; H -2.48 2.42 0.64; C -1.29 -0.01 -1.35; O -2.09 0.05 -2.16; C 1.02 -1.31 -0.88; O 1.65 -2.14 -1.35; F 0.18 -1.61 1.83"}], "lowest_complexes_found": [{"what": "the products' complex", "enthalpy_over_the_free_reactants_at_298_K_kJ_mol": {"ωB97M-V": -252.6, "PW6B95-D3(BJ)": -256.3, "PBE0-D3(BJ)": -257.1, "r²SCAN-D4": -266.7, "range": "14.1 kJ/mol, 5% of their mean size", "signs": "agree"}, "entropy_at_298_K_J_mol_K": -120.0, "parting": ["C–H 2.67 Å, order 0.00"], "forming": ["F–H 0.97 Å, order 0.89"], "charge_on_the_first_reactants_atoms_e": 0.3, "spin_on_them": 1.0}, {"what": "the reactants' complex", "enthalpy_over_the_free_reactants_at_298_K_kJ_mol": {"ωB97M-V": -237.2, "PW6B95-D3(BJ)": -233.9, "PBE0-D3(BJ)": -227.1, "r²SCAN-D4": -258.4, "range": "31.3 kJ/mol, 13% of their mean size", "signs": "agree"}, "entropy_at_298_K_J_mol_K": -118.9, "parting": ["C–H 1.10 Å, order 0.95"], "forming": ["F–H 2.70 Å, order 0.00"], "other_bonds_between_the_two": ["Rh–F 1.97 Å, order 0.67"], "charge_on_the_first_reactants_atoms_e": 0.4, "spin_on_them": 0.97}]}], "rates": {"°C": [100, 200, 300, 400], "log10_rate_constant_cm3_per_molecule_and_s": {"ωB97M-V": [-9.3, -9.2, -9.2, -9.2], "PW6B95-D3(BJ)": [-9.3, -9.2, -9.2, -9.2], "PBE0-D3(BJ)": [-9.3, -9.2, -9.2, -9.2], "r²SCAN-D4": [-9.3, -9.2, -9.2, -9.2], "range": [0.0, 0.0, 0.0, 0.0]}, "ωB97M-V_log10_chance_per_collision": [0.0, 0.0, 0.0, 0.0], "ωB97M-V_limited_at_300_°C_by": "the reactants' meeting, so this is only a ceiling, and the need to line up can make the real rate far lower", "ωB97M-V_tunnelling_factor_at_the_highest_saddle": [1.0, 1.0, 1.0, 1.0]}, "doubts": ["Some of these results are doubtful; see the notes after them."], "notes_on_the_results": {"doubts": ["DFT didn't confirm the potential's lowest saddle for a stage of the doublet path, so the one given is from its next, which was up to 39 kJ/mol higher.", "Its highest saddle lies below the free reactants in electronic energy, where transition-state theory overstates the rate. No barrier was sought on the way into the complex before it."]}, "run_times": ["search over shapes, conformers and spins, with the learned potential OrbMol-v2, 3 runs (2 to 20 atoms): 12 to 130 s each on 4 vCPUs (AMD EPYC).", "ωB97X-D3(BJ) relaxations and vibrations, and single points in four functionals, in PySCF (20 atoms): 1,319 s on 16 vCPUs (AMD EPYC).", "ωB97X-D3(BJ) relaxations and vibrations, and single points in four functionals, in PySCF, 2 runs (1 to 2 atoms): 7 to 10 s each on 4 vCPUs (AMD EPYC, Intel Xeon).", "ωB97X-D3(BJ) relaxations and vibrations, and single points in four functionals, in PySCF (19 atoms): 4,941 s on 8 vCPUs (AMD EPYC).", "search for a reaction's path, with the learned potential OrbMol-v2, 2 runs (21 atoms): 602 to 864 s each on 16 vCPUs (AMD EPYC).", "ωB97X-D3(BJ) saddle search and vibrations, and single points in four functionals, in PySCF (21 atoms): 18,752 s on 16 vCPUs (Intel Xeon).", "ωB97X-D3(BJ) relaxation of a complex, its vibrations, and single points in four functionals, in PySCF, 2 runs (21 atoms): 3,244 to 3,744 s each on 16 vCPUs (AMD EPYC)."]}